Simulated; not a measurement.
{"title": "Diffusion of Os through Nb₄N₃, as an interstitial", "series": ["Guests in Nb₄N₃, between the sites", "Os in conducting nitrides, between the sites"], "method": "Plane-wave PAW DFT in our DFT code, in a neutral periodic cell of the ideal crystal, of fixed size, at 0 K, with no zero-point energy or spin–orbit coupling. The learned potentials PET-MAD-S 1.6 and PET-OMat-S 1.0 proposed starting structures, and give none of the values. r²SCAN relaxed them with quicker settings: a 2×2×2 k-mesh, a smearing of 0.2 eV, coarser grids, larger cores for a host's late metals, and plane waves that fade out around 390 eV. r²SCAN's energies are single points at those structures, on a 6×6×6 mesh (interpolated from a coarser one) with that cutoff at 570 eV and a search for lower electronic and magnetic states, and are extrapolated from a smearing of 0.1 eV to none. PBEsol, RPBE and optB86b-vdW gave single points on the coarse mesh, with spin only where r²SCAN has moments and with those structures stretched to each one's own lattice, and take r²SCAN's correction for the mesh.", "search": "As the barrier was high, each potential first led a narrow search of its own. Since a low form had been set aside, a wider search let a displaced atom go about 6.1 Å from the guest, in place of 4.7. That one is kept, and with the quicker settings its highest saddle lay 0.10 eV lower in r²SCAN. In it the potential found 27 forms and tried 139 paths between them. Over all the searches, r²SCAN made 102 relaxations, screened the saddles that could matter by single points, and made 71 climbing-image elastic bands, from bent starts. No saddle's vibrations were calculated. The search lets the guest push out a host atom that stays near, but adds no other defect to the ideal crystal. This is diffusion through the perfect lattice, while in a real film grain boundaries are often much faster.", "definitions": "The migration barrier is the highest saddle of the lowest path found on which the guest can travel without end, over the defect's lowest form. The highest saddle over the guest's own element is the solution energy plus the barrier. The guest comes from hexagonal close-packed Os. A relaxation volume is by how much the defect would swell the crystal at a fixed shape (which the bulk modulus also assumes), and directions are on the conventional cell's three axes.", "known_errors": "Interstitials' barriers in compounds haven't been checked against measurements. In tests, a final mesh 1.6 times as dense moved 9 barriers by 0.01 eV on average (0.4% of their size, and 0.03 eV at most), and 21 vacancies' formation energies by 0.03 eV on average (1.4% of their size, and 0.13 eV at most). Cells of twice the size moved 14 barriers by 0.09 eV on average (3.0% of their size, and 0.39 eV at most), and 12 vacancies' formation energies by 0.07 eV on average (2.3% of their size, and 0.29 eV at most). VASP in our DFT code's place moved 7 barriers by 0.01 eV on average (0.3% of their size, and 0.02 eV at most), and 4 vacancies' formation energies by 0.01 eV on average (0.3% of their size, and 0.02 eV at most). The search can miss a lower path or form. Of 53 routes that a test searched again, twice as hard and with other potentials, 4 ended with a saddle or a resting form over 0.1 eV lower, and 2 with one that much higher, by up to 23% of the barrier. ", "host": {"name": "Nb₄N₃", "structure": "Nb₄N₃ type, which is rock salt with ordered vacancies on a quarter of the nitrogen sites", "space_group": "I4/mmm (139)", "r²SCAN lattice constants, Å": [4.396, 4.396, 8.615], "r²SCAN bulk modulus, GPa": 299, "supercell": "112 sites, at least 12.31 Å from their images", "formation energy, eV per atom": {"r²SCAN": -1.13, "PBEsol": -1.17, "RPBE": -0.84, "optB86b-vdW": -1.16}, "r²SCAN mean Bader charges, e": {"Nb": 1.36, "N": -1.82}, "r²SCAN chemical potentials, in eV from the pure elements'": {"Nb-rich (where N vacancies cost nothing)": {"Nb": -0.1, "N": -2.51}, "N-rich (where Nb vacancies cost nothing)": {"Nb": -1.73, "N": -0.34}}}, "values": {"migration barrier, eV": {"r²SCAN": 2.97, "PBEsol": 2.91, "RPBE": 2.61, "optB86b-vdW": 2.89}, "solution energy, eV": {"r²SCAN": 6.29, "PBEsol": 6.36, "RPBE": 6.07, "optB86b-vdW": 6.1}, "highest saddle over the guest's own element, eV": {"r²SCAN": 9.27, "PBEsol": 9.27, "RPBE": 8.68, "optB86b-vdW": 8.99}, "directions": "That barrier is for travel within the (0 0 1) plane or any equivalent.", "migration barrier in all three dimensions (an upper bound), eV": {"r²SCAN": 3.36, "PBEsol": 3.77, "RPBE": 3.21, "optB86b-vdW": 3.73}, "agreement": "r²SCAN, PBEsol, RPBE and optB86b-vdW put the migration barrier from 2.61 to 2.97 eV, a spread of 12% of r²SCAN's value."}, "rates": {"about": "Each is log₁₀ of a rate in s⁻¹, as ν exp(−E/kT) with that functional's energy. ν is 15 THz, the frequency in a sine-shaped well of the limiting hop's r²SCAN height, length and mass. That leaves out the entropy and the number of equivalent hops, which can add two or more decades, and an error of 0.1 eV is 0.75 decades at 400 °C.", "one interstitial's passages over the highest saddle": {"100 °C": {"r²SCAN": -27.0, "PBEsol": -26.1, "RPBE": -22.1, "optB86b-vdW": -25.9}, "400 °C": {"r²SCAN": -9.1, "PBEsol": -8.6, "RPBE": -6.4, "optB86b-vdW": -8.5}, "800 °C": {"r²SCAN": -0.8, "PBEsol": -0.5, "RPBE": 0.9, "optB86b-vdW": -0.4}}}, "the lowest form, in r²SCAN": {"form": "The guest lies off the sites, 2.08 Å from the nearest.", "guest's nearest atoms' distances, Å": {"Nb": [2.32, 2.32, 2.45, 2.45, 2.45, 2.45]}, "guest's Bader charge, e": -1.33, "guest's Bader volume, Å³": 17.9, "guest's moment, μB": 0.0, "relaxation volume, Å³": 18.1, "atoms around the guest (x y z from it, Å)": "Nb 0.00 0.00 -2.32; Nb 0.00 0.00 2.32; Nb 0.00 -2.45 0.00; Nb 0.00 2.45 0.00; Nb -2.45 0.00 0.00; Nb 2.45 0.00 0.00; N -2.24 0.00 2.18; N 0.00 -2.24 2.18; N 2.24 0.00 2.18; N 0.00 2.24 2.18; N 0.00 2.23 -2.18; N 2.24 0.00 -2.18; N -2.24 0.00 -2.18; N 0.00 -2.24 -2.18; N -2.23 2.23 0.00; N -2.23 -2.23 0.00; N 2.23 2.23 0.00; N 2.23 -2.23 0.00"}, "the highest saddle, in r²SCAN": {"on a hop in which": "an atom of N moves 1.87 Å", "that atom's nearest atoms' distances, Å": {"Nb": [1.92, 1.93, 2.1, 2.22], "N": [2.5]}, "guest's nearest atoms' distances, Å": {"Nb": [2.34, 2.4, 2.42, 2.47, 2.47, 2.52], "N": [3.01, 3.03, 3.03]}, "guest's Bader charge, e": -1.39, "guest's Bader volume, Å³": 18.7, "guest's moment, μB": 0.0, "relaxation volume, Å³": 23.8, "atoms around the guest (x y z from it, Å)": "Nb 0.03 -0.18 2.33; Nb 2.38 0.02 -0.29; Nb -0.16 0.06 -2.42; Nb -0.17 2.45 -0.19; Nb -0.18 -2.45 -0.29; Nb -2.51 0.00 -0.19; N -0.17 2.23 2.02; N -0.21 -2.33 1.92; N -2.26 0.01 2.01; N 2.10 2.24 -0.22; N 2.10 -2.24 -0.32; N 2.09 0.01 -2.39; N -2.35 2.23 -0.19; N -2.36 -2.22 -0.20; N -0.14 2.24 -2.34; N -0.15 -2.19 -2.41; N -2.35 0.01 -2.33"}, "path": {"about": "Energies here are r²SCAN's with the quicker settings, over form A, which is the lowest with the final ones. These hops can be repeated without end, and each round advances the guest by 3.11 Å along [1 1 0] on average.", "forms": {"A": {"energy, eV": 0.0, "form": "The guest lies off the sites, 2.08 Å from the nearest."}, "B": {"energy, eV": 2.91, "form": "The guest lies off the sites, 1.86 Å from the nearest. Empty or shared site: N (2.7 Å from the guest). An atom of N (3.1 Å from the guest) lies off the sites, 1.9 Å from an atom of Nb."}, "C": {"energy, eV": 0.67, "form": "The guest lies off the sites, 1.76 Å from the nearest. Empty or shared site: N (2.5 Å from the guest). An atom of N (4.6 Å from the guest) lies off the sites, 2.17 Å from an atom of Nb."}, "D": {"energy, eV": 1.16, "form": "The guest lies off the sites, 0.91 Å from the nearest. Empty or shared site: N (0.9 Å from the guest). An atom of N (3.3 Å from the guest) lies off the sites, 2.07 Å from an atom of Nb."}, "E": {"energy, eV": 0.81, "form": "The guest is on a site of N, 0.04 Å from its centre. An atom of N (3.2 Å from the guest) lies off the sites, 2.15 Å from an atom of Nb."}}, "hops": [{"from": "A", "to": "B", "in which": "an atom of N moves 1.66 Å", "top, eV": 2.98}, {"from": "B", "to": "C", "in which": "an atom of N moves 1.87 Å", "top, eV": 3.04}, {"from": "C", "to": "D", "in which": "the guest moves 1.71 Å", "top, eV": 1.6}, {"from": "D", "to": "E", "in which": "the guest moves 0.9 Å", "top, eV": 1.21}, {"from": "E", "to": "D", "in which": "the guest moves 0.9 Å", "top, eV": 1.21}, {"from": "D", "to": "C", "in which": "the guest moves 1.71 Å", "top, eV": 1.6}, {"from": "C", "to": "B", "in which": "an atom of N moves 1.87 Å", "top, eV": 3.04}, {"from": "B", "to": "A", "in which": "an atom of N moves 1.66 Å", "top, eV": 2.98}]}, "run_times": ["r²SCAN relaxation of the perfect supercell, in our DFT code (112 atoms): 61 s on 16 vCPUs (AMD EPYC).", "r²SCAN single points at the full cutoff, on the fine mesh with a search for lower electronic states, and on the coarse mesh, in our DFT code, 6 runs (112 to 113 atoms): 44 to 52 s each on one H100.", "single points in PBEsol, RPBE, optB86b-vdW, in our DFT code, 2 runs (112 to 113 atoms): 11 to 30 s each on one H100.", "relaxations of a reference crystal or molecule in each functional, in our DFT code, 8 runs (1 to 7 atoms): 7 to 184 s each on 8 vCPUs (AMD EPYC, AMD EPYC 9755).", "a search for forms and paths with the learned potential PET-OMat-S 1.0, which only proposes structures, 2 runs (113 atoms): 2,207 to 3,000 s each on 8 vCPUs (AMD EPYC).", "a stretch of the search for the lowest path, which is many r²SCAN relaxations and elastic bands, in our DFT code, 3 runs (113 atoms): 433 to 925 s each on one H100.", "a search for forms and paths with the learned potential PET-MAD-S 1.6, which only proposes structures (113 atoms): 5,500 s on 8 vCPUs (AMD EPYC)."]}